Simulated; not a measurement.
{"material": "F-43m CdS(100) on Pbam PbZrO₃(001)", "family": "junctions of semiconductors and insulators", "design": {"substrate": "PbZrO3", "film": "CdS F-43m", "fit": 1}, "method": "One abrupt interface between two stoichiometric slabs in vacuum, at 0 K, with the film strained to the substrate. Indices are on the axes of each space group's standard setting. Each crystal was relaxed beforehand in r²SCAN+rVV10 in VASP. The learned potential PET-MAD ranked its faces and endings, and with D3 chose the arrangement, and but for magnetic metals and some other magnets set the film's thinning and inner displacements and each slab's far face, which DFT holds as they are. r²SCAN+rVV10 in our DFT code (PAW, 480 eV, dipole correction) relaxed up to 6 Å on each side of the interface, and the same atoms of each slab alone, for up to three pairs of endings. The values are those of the pair with the highest work of separation less the cost of its two cuts, which is the potential's less what the bare slabs gain in DFT. Band edges are those of the unstrained bulk crystals in HSE06, plus any spin–orbit shift from r²SCAN in VASP, lined up by the atoms' potentials in each slab's middle, and followed to the interface along any field there.", "check_against_measurements": {"summary": "The valence offsets were compared with published measurements on 103 pairs, whatever face was measured, and the conduction offsets on 40, many of them derived from measured gaps. They were 0.91 and 0.93 eV off (root mean square). Half of the valence offsets were within 0.38 eV, but 19 missed by over 1 eV, and the worst by 3.9 eV. Sorted afterwards, those with a face that is said to be made neutral by a partly filled plane, or with a warning of a field, did no better than predicting no change, and those with a gap of over 6 eV were about 1.2 eV off. The work and the dipole are unchecked. About a fifth of the library was added after this comparison: most of its magnets, ordered alloys and semimetals, every crystal of over 24 atoms, and those with Pr, Nd or a noble gas.", "properties": {"valence offset": {"bar": "missed, with a mean error in a change of 0.92 eV, against a bar of 0.35 and 1.76 for predicting no change", "least_change_taken_as_resolved": "0.95 eV"}, "conduction offset": {"bar": "missed, with a mean error in a change of 0.70 eV, against a bar of 0.35 and 1.42 for predicting no change", "least_change_taken_as_resolved": "0.95 eV"}}}, "known_limit": "Our DFT code often warns that a k-mesh, which is shifted off Γ, lacks the crystal's symmetry. For 107 bulk crystals with that warning, the HSE06 gaps were within 0.1 eV of VASP's. Its effect on the slabs is untested.", "warnings": ["Only those faces of PbZrO₃ that have small cells were tried, so it may have one of lower energy.", "Nothing tests how far the two crystals would react in time, or whether this interface could be grown. Other faces, endings or oxygen contents can give very different values."], "caution": "Some of these results are doubtful; see the notes after them.", "substrate": {"formula": "PbZrO3", "space_group": "Pbam", "lattice_lengths_A": [5.88, 11.804, 8.193], "face": "(001)", "cells_in_the_ending": 1, "outer_planes_before_relaxing": "O₄, Zr₄O₄ at 0.5 Å, Pb₄O₄ at 2.4 Å", "on_the_relaxed_bare_face": "each element's outermost atom lies at a depth of 0.0 Å for O, 0.4 Å for Zr and 2.2 Å for Pb", "hse06_gap_eV": 3.53, "r2scan_rvv10_gap_without_spin_orbit_coupling_eV": 3.12, "spin_orbit_coupling_included": true, "bare_ionisation_energy_eV": 5.81, "bare_electron_affinity_eV": 2.28}, "film": {"formula": "CdS", "space_group": "F-43m", "lattice_lengths_A": [5.862, 5.862, 5.862], "face": "(100)", "cells_in_the_ending": 2, "outer_planes_before_relaxing": "Cd, S₂ at 1.5 Å, Cd₂ at 2.9 Å", "on_the_relaxed_bare_face": "each element's outermost atom lies at a depth of 0.0 Å for Cd and 0.2 Å for S", "note": "The lattice lengths are the unstrained crystal's, and the bare levels the strained film's.", "hse06_gap_eV": 2.11, "r2scan_rvv10_gap_without_spin_orbit_coupling_eV": 1.5, "spin_orbit_coupling_included": true, "bare_ionisation_energy_eV": 6.22, "bare_electron_affinity_eV": 4.11}, "fit": "4 cells of CdS(100) on 1 of PbZrO₃(001), with [010] along [100], in 69.4 Å² and 184 atoms; the film is strained by +0.7% and +0.3% in the plane and −0.8% along its normal", "values": {"valence_offset_eV": -0.42, "conduction_offset_eV": -1.85, "work_of_separation_J_per_m2": 1.02, "shortest_distance_across_A": 2.18, "interface_dipole_eV": -0.02, "alignment": "staggered (type II), with the lower conduction edge in CdS and the higher valence edge in PbZrO₃"}, "standard_errors": {"valence_offset_eV": 0.05, "conduction_offset_eV": 0.05, "interface_dipole_eV": 0.07}, "definitions": {"valence_offset_eV": "The film's valence edge less the substrate's.", "conduction_offset_eV": "The film's conduction edge less the substrate's.", "work_of_separation_J_per_m2": "The energy to part the interface into two relaxed slabs, with the film still strained.", "shortest_distance_across_A": "The shortest distance between an atom of the substrate and one of the film.", "interface_dipole_eV": "How far joining raises the film's levels against the substrate's, from where a common vacuum level puts them.", "standard_errors": "Rough allowances for tied endings, a field in a slab, charge in r²SCAN's bands or a semimetal's gap on the k-mesh. They aren't statistical, and leave out the method's own error."}, "search": ["the learned potential PET-MAD, with D3's dispersion, relaxed 48 placings of 6 pairs of endings, and has a work of separation of 1.09 J/m² for this one", "PbZrO₃ ends, before relaxing and in one cell of its face, in O₄, Zr₄O₄ at 0.5 Å, Pb₄O₄ at 2.4 Å", "CdS(100) is made neutral by a partly filled outer plane, and ends, before relaxing and in 2 cells of its face, in Cd, S₂ at 1.5 Å, Cd₂ at 2.9 Å"], "other_endings": ["in the same DFT with PbZrO₃ ending in Zr₄O₄, O₄ at 0.5 Å, Pb₄O₄ at 2.3 Å, which ranks 0.00 J/m² behind: valence offset −0.32 eV, conduction offset −1.75 eV, dipole +0.12 eV and work of separation 1.02 J/m², with a bare ionisation energy of 5.78 eV for PbZrO₃ and Cd–O nearest across (its joined cell's furthest atom, of Cd, moved 1.05 Å; less sure, for a rearranged bare slab)", "in the same DFT with PbZrO₃ ending in Pb₄O₄, Zr₄O₄ at 1.9 Å, O₄ at 2.3 Å, which ranks 0.38 J/m² behind: valence offset +0.39 eV, conduction offset −1.04 eV, dipole +1.23 eV and work of separation 0.64 J/m², with a bare ionisation energy of 5.37 eV for PbZrO₃ and Cd–O nearest across (its joined cell's furthest atom, of Cd, moved 0.77 Å; less sure, for a rearranged bare slab)", "another pair of endings ties with the first, in this ranking or in the potential's alone, so its values could have come first"], "bonding": "shortest distance across 2.18 Å (Cd–O, the film's atom first); contacts within 1.17 times their covalent radii and 0.7 Å of both atoms' shortest: Cd–O 2.9 per nm² at 2.18–2.20 Å, S–Zr 5.8 per nm² at 2.92 Å", "structure": {"cell_A": [[5.88, 0.0, 0.0], [0.0, 11.804, 0.0], [0.0, 0.0, 60.48]], "symbols": "Pb Pb Pb Pb O O O O O O O O Zr Zr Zr Zr O O O O Pb Pb Pb Pb O O O O O O O O Zr Zr Zr Zr O O O O Pb Pb Pb Pb O O O O O O O O Zr Zr Zr Zr O O O O Pb Pb Pb Pb O O O O O O O O Zr Zr Zr Zr O O O O Pb Pb Pb Pb O O O O O O O O Zr Zr Zr Zr O O O O Pb Pb Pb Pb O O O O O O O O Zr Zr Zr Zr O O O O Cd S S Cd Cd S S Cd Cd S S Cd Cd S S Cd Cd S S Cd Cd S S Cd Cd S S Cd Cd S S Cd Cd S S Cd Cd S S Cd Cd S S Cd Cd S S Cd Cd S S Cd Cd S S Cd Cd S S Cd Cd S S Cd", "substrate_atoms": 120, "positions_from_the_learned_potential_A": [[0.82, 1.59, 7.16], [4.79, 10.03, 7.5], [3.76, 4.32, 7.16], [1.85, 7.67, 7.51], [1.24, 9.85, 7.47], [4.61, 2.26, 7.63], [4.18, 7.85, 7.47], [1.67, 3.64, 7.63], [0.28, 0.32, 9.06], [3.23, 5.58, 9.06], [0.26, 6.09, 9.3], [3.19, 11.62, 9.3], [4.49, 7.27, 9.43], [1.43, 4.41, 9.57], [4.36, 1.49, 9.57], [1.54, 10.44, 9.43], [5.47, 9.19, 9.57], [0.03, 3.01, 10.07], [2.97, 2.89, 10.07], [2.53, 8.52, 9.57], [1.24, 1.54, 11.56], [4.63, 10.25, 11.57], [4.18, 4.36, 11.56], [1.69, 7.46, 11.57], [1.18, 10.56, 11.5], [4.71, 1.02, 11.58], [4.12, 7.15, 11.5], [1.77, 4.88, 11.58], [0.18, 2.82, 13.34], [5.7, 8.99, 13.34], [2.76, 8.72, 13.34], [3.12, 3.09, 13.34], [1.42, 4.43, 13.6], [4.46, 7.37, 13.6], [1.52, 10.34, 13.6], [4.36, 1.47, 13.6], [0.0, 5.9, 13.79], [2.94, 0.0, 13.79], [0.0, 0.0, 13.99], [2.94, 5.9, 13.99], [1.19, 1.45, 15.65], [4.69, 10.35, 15.65], [4.13, 4.45, 15.65], [1.75, 7.35, 15.65], [1.32, 9.95, 15.65], [4.56, 1.86, 15.65], [4.26, 7.76, 15.65], [1.62, 4.04, 15.65], [0.0, 0.0, 17.31], [2.94, 5.9, 17.31], [0.0, 5.9, 17.51], [2.94, 0.0, 17.51], [4.46, 7.37, 17.7], [1.42, 4.43, 17.7], [4.36, 1.47, 17.7], [1.52, 10.34, 17.7], [5.7, 8.99, 17.96], [0.18, 2.82, 17.96], [3.12, 3.09, 17.96], [2.76, 8.72, 17.96], [1.23, 1.52, 19.75], [4.65, 10.28, 19.75], [4.17, 4.38, 19.75], [1.71, 7.42, 19.75], [1.18, 10.69, 19.75], [4.7, 1.11, 19.75], [4.12, 7.01, 19.75], [1.76, 4.79, 19.75], [0.18, 2.82, 21.53], [5.7, 8.99, 21.53], [2.76, 8.72, 21.53], [3.12, 3.09, 21.53], [1.42, 4.43, 21.8], [4.46, 7.37, 21.8], [1.52, 10.34, 21.8], [4.36, 1.47, 21.8], [0.0, 5.9, 21.98], [2.94, 0.0, 21.98], [0.0, 0.0, 22.19], [2.94, 5.9, 22.19], [1.19, 1.45, 23.84], [4.69, 10.35, 23.84], [4.13, 4.45, 23.84], [1.75, 7.35, 23.84], [1.32, 9.95, 23.84], [4.56, 1.86, 23.84], [4.26, 7.76, 23.84], [1.62, 4.04, 23.84], [0.0, 0.0, 25.5], [2.94, 5.9, 25.5], [5.88, 5.9, 25.65], [2.94, 0.0, 25.66], [4.46, 7.37, 25.89], [1.42, 4.44, 25.89], [4.36, 1.47, 25.89], [1.52, 10.33, 25.89], [5.73, 8.97, 26.17], [0.17, 2.83, 26.15], [3.12, 3.08, 26.18], [2.78, 8.73, 26.18], [1.25, 1.59, 28.03], [4.62, 10.22, 28.06], [4.26, 4.33, 28.03], [1.58, 7.49, 28.06], [1.26, 10.67, 27.94], [4.64, 1.15, 27.95], [4.29, 7.03, 27.94], [1.62, 4.75, 27.94], [0.07, 2.91, 29.69], [5.84, 8.87, 29.66], [2.89, 8.82, 29.63], [3.02, 2.99, 29.65], [1.51, 4.46, 29.92], [4.37, 7.34, 29.92], [1.54, 10.37, 29.92], [4.36, 1.45, 29.92], [0.0, 5.9, 30.18], [2.95, 11.8, 30.03], [0.0, 11.79, 30.23], [2.94, 5.9, 30.12], [2.97, 2.97, 53.32], [1.32, 7.22, 53.13], [4.61, 4.62, 53.12], [0.02, 8.86, 51.64], [2.96, 5.92, 51.65], [4.42, 7.39, 50.17], [1.5, 4.43, 50.17], [2.96, 8.86, 48.73], [0.02, 5.91, 48.73], [1.49, 7.38, 47.28], [4.43, 4.43, 47.28], [0.02, 2.96, 45.82], [2.96, 5.91, 45.82], [4.43, 7.38, 44.37], [1.49, 4.43, 44.37], [2.96, 2.96, 42.92], [0.02, 5.91, 42.92], [1.49, 7.38, 41.46], [4.43, 4.43, 41.46], [0.02, 8.86, 40.01], [2.96, 5.91, 40.01], [4.43, 7.38, 38.55], [1.49, 4.43, 38.55], [2.96, 2.96, 37.1], [0.02, 5.91, 37.1], [1.49, 7.36, 35.64], [4.43, 4.46, 35.64], [0.02, 2.96, 34.24], [2.96, 5.91, 34.16], [4.25, 7.61, 32.76], [1.67, 4.21, 32.76], [0.02, 5.92, 32.42], [2.97, 8.87, 53.32], [1.32, 1.32, 53.13], [4.61, 10.52, 53.12], [0.02, 2.96, 51.64], [2.96, 0.02, 51.65], [4.42, 1.49, 50.17], [1.5, 10.33, 50.17], [2.96, 2.96, 48.73], [0.02, 0.01, 48.73], [1.49, 1.48, 47.28], [4.43, 10.34, 47.28], [0.02, 8.86, 45.82], [2.96, 0.01, 45.82], [4.43, 1.48, 44.37], [1.49, 10.34, 44.37], [2.96, 8.86, 42.92], [0.02, 0.01, 42.92], [1.49, 1.48, 41.46], [4.43, 10.34, 41.46], [0.02, 2.96, 40.01], [2.96, 0.01, 40.01], [4.43, 1.48, 38.55], [1.49, 10.34, 38.55], [2.96, 8.86, 37.1], [0.02, 0.01, 37.1], [1.49, 1.46, 35.64], [4.43, 10.36, 35.64], [0.03, 8.86, 34.24], [2.96, 0.0, 34.18], [4.24, 1.7, 32.76], [1.68, 10.11, 32.76], [0.02, 0.0, 32.44]], "relaxed_positions_A": [[0.82, 1.59, 7.16], [4.79, 10.03, 7.5], [3.76, 4.32, 7.16], [1.85, 7.67, 7.51], [1.24, 9.85, 7.47], [4.61, 2.26, 7.63], [4.18, 7.85, 7.47], [1.67, 3.64, 7.63], [0.28, 0.32, 9.06], [3.23, 5.58, 9.06], [0.26, 6.09, 9.3], [3.19, 11.62, 9.3], [4.49, 7.27, 9.43], [1.43, 4.41, 9.57], [4.36, 1.49, 9.57], [1.54, 10.44, 9.43], [5.47, 9.19, 9.57], [0.03, 3.01, 10.07], [2.97, 2.89, 10.07], [2.53, 8.52, 9.57], [1.24, 1.54, 11.56], [4.63, 10.25, 11.57], [4.18, 4.36, 11.56], [1.69, 7.46, 11.57], [1.18, 10.56, 11.5], [4.71, 1.02, 11.58], [4.12, 7.15, 11.5], [1.77, 4.88, 11.58], [0.18, 2.82, 13.34], [5.7, 8.99, 13.34], [2.76, 8.72, 13.34], [3.12, 3.09, 13.34], [1.42, 4.43, 13.6], [4.46, 7.37, 13.6], [1.52, 10.34, 13.6], [4.36, 1.47, 13.6], [0.0, 5.9, 13.79], [2.94, 0.0, 13.79], [0.0, 0.0, 13.99], [2.94, 5.9, 13.99], [1.19, 1.45, 15.65], [4.69, 10.35, 15.65], [4.13, 4.45, 15.65], [1.75, 7.35, 15.65], [1.32, 9.95, 15.65], [4.56, 1.86, 15.65], [4.26, 7.76, 15.65], [1.62, 4.04, 15.65], [0.0, 0.0, 17.31], [2.94, 5.9, 17.31], [0.0, 5.9, 17.51], [2.94, 0.0, 17.51], [4.46, 7.37, 17.7], [1.42, 4.43, 17.7], [4.36, 1.47, 17.7], [1.52, 10.34, 17.7], [5.7, 8.99, 17.96], [0.18, 2.82, 17.96], [3.12, 3.09, 17.96], [2.76, 8.72, 17.96], [1.23, 1.52, 19.75], [4.65, 10.28, 19.75], [4.17, 4.38, 19.75], [1.71, 7.42, 19.75], [1.18, 10.69, 19.75], [4.7, 1.11, 19.75], [4.12, 7.01, 19.75], [1.76, 4.79, 19.75], [0.18, 2.82, 21.53], [5.7, 8.99, 21.53], [2.76, 8.72, 21.53], [3.12, 3.09, 21.53], [1.42, 4.43, 21.8], [4.46, 7.37, 21.8], [1.52, 10.34, 21.8], [4.36, 1.47, 21.8], [0.0, 5.9, 21.98], [2.94, 0.0, 21.98], [0.0, 0.0, 22.19], [2.94, 5.9, 22.19], [1.19, 1.45, 23.84], [4.69, 10.35, 23.84], [4.13, 4.45, 23.84], [1.75, 7.35, 23.84], [1.32, 9.95, 23.84], [4.56, 1.86, 23.84], [4.26, 7.76, 23.84], [1.62, 4.04, 23.84], [0.0, 0.0, 25.5], [2.94, 5.9, 25.5], [5.88, 5.9, 25.67], [2.94, 0.0, 25.67], [4.45, 7.37, 25.88], [1.43, 4.43, 25.88], [4.36, 1.47, 25.88], [1.52, 10.34, 25.88], [5.73, 8.96, 26.18], [0.15, 2.84, 26.18], [3.11, 3.08, 26.19], [2.78, 8.73, 26.19], [1.27, 1.58, 28.03], [4.62, 10.22, 28.04], [4.3, 4.32, 27.99], [1.58, 7.48, 28.0], [1.25, 10.68, 27.94], [4.64, 1.13, 27.94], [4.25, 7.02, 27.94], [1.64, 4.78, 27.94], [0.08, 2.91, 29.69], [5.81, 8.88, 29.69], [2.87, 8.82, 29.62], [3.02, 3.0, 29.63], [1.53, 4.46, 29.91], [4.35, 7.34, 29.91], [1.53, 10.36, 29.9], [4.36, 1.45, 29.9], [-0.0, 5.9, 30.17], [2.94, 11.81, 30.06], [-0.0, 11.8, 30.24], [2.93, 5.91, 30.21], [2.96, 2.97, 53.38], [1.31, 7.22, 53.19], [4.6, 4.62, 53.18], [0.01, 8.86, 51.71], [2.95, 5.92, 51.71], [4.42, 7.39, 50.23], [1.49, 4.43, 50.23], [2.95, 8.86, 48.8], [0.01, 5.91, 48.8], [1.48, 7.38, 47.34], [4.42, 4.43, 47.34], [0.01, 2.96, 45.89], [2.95, 5.91, 45.89], [4.42, 7.38, 44.43], [1.48, 4.43, 44.43], [2.95, 2.96, 42.98], [0.01, 5.91, 42.98], [1.48, 7.38, 41.52], [4.42, 4.43, 41.52], [0.01, 8.86, 40.07], [2.95, 5.91, 40.07], [4.42, 7.38, 38.62], [1.48, 4.43, 38.62], [2.95, 2.96, 37.16], [0.01, 5.91, 37.16], [1.49, 7.36, 35.71], [4.41, 4.46, 35.71], [0.0, 2.96, 34.29], [2.95, 5.91, 34.2], [4.25, 7.61, 32.81], [1.65, 4.21, 32.81], [0.02, 5.91, 32.37], [2.96, 8.87, 53.38], [1.31, 1.32, 53.19], [4.6, 10.52, 53.18], [0.01, 2.96, 51.71], [2.95, 0.01, 51.71], [4.42, 1.49, 50.23], [1.49, 10.33, 50.23], [2.95, 2.96, 48.8], [0.01, 0.01, 48.8], [1.48, 1.48, 47.34], [4.42, 10.33, 47.34], [0.01, 8.86, 45.89], [2.95, 0.01, 45.89], [4.42, 1.48, 44.43], [1.48, 10.33, 44.43], [2.95, 8.86, 42.98], [0.01, 0.01, 42.98], [1.48, 1.48, 41.52], [4.42, 10.33, 41.52], [0.01, 2.96, 40.07], [2.95, 0.01, 40.07], [4.42, 1.48, 38.62], [1.48, 10.33, 38.62], [2.95, 8.86, 37.16], [0.01, 0.01, 37.16], [1.48, 1.46, 35.71], [4.42, 10.36, 35.71], [0.02, 8.86, 34.29], [2.95, 0.01, 34.23], [4.23, 1.7, 32.81], [1.67, 10.11, 32.81], [0.01, 0.01, 32.42]], "largest_force_eV_per_A": 0.072}, "notes_on_the_results": {"warnings": ["CdS's bare levels, and so the dipole, are those of its partly filled plane, and may be far from a real surface's. So may the line-up, where the crystals hardly bond.", "Alone, the slab of CdS has rearranged, moving an atom of Cd by 1.2 Å, much as in the joined cell. Its bare levels are that slab's, and the work is measured against it."]}, "run_times": ["structure search with the learned potential PET-MAD and D3 (184 atoms): 693 s on 16 vCPUs (AMD EPYC).", "r²SCAN+rVV10 potentials and edges of a bulk crystal in our DFT code, 2 runs (2 to 40 atoms): 13 to 16 s each on 16 vCPUs (Intel Xeon).", "HSE06 band edges of a bulk crystal in our DFT code (40 atoms): 50 s on 60 vCPUs (AMD EPYC).", "HSE06 band edges of a bulk crystal in our DFT code (2 atoms): 7 s on 16 vCPUs (Intel Xeon).", "r²SCAN+rVV10 relaxation of a slab in our DFT code, 7 runs (64 to 184 atoms): 38 to 1,375 s each on 16 vCPUs (AMD EPYC, Intel Xeon).", "r²SCAN+rVV10 single point of a slab in our DFT code, 7 runs (64 to 184 atoms): 57 to 266 s each on 16 vCPUs (AMD EPYC, Intel Xeon)."]}